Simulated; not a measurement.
{"series": "Adsorption of SiH4 on monoclinic HfO₂(-111), beyond DFT", "what_changes": "how the surface is ended", "about": "These values are gathered from the members' own records, and the series may have further members that aren't given here. A pair of members is compared in the methods that have both. The methods disagree on it if two put it in opposite orders, each by more than any stated margin, and it's otherwise too close to tell if one is within that margin. Signs are counted likewise. A percentage is null where the mean size is within the margin. Agreement between methods doesn't show that they're right.", "quantities": [{"quantity": "adsorption energy, in eV", "methods_and_checks": ["Plane-wave PAW DFT, with one adsorbate in a periodic slab's cell. A learned potential proposed the poses, r²SCAN+rVV10 relaxed the best, and the other functionals took its lowest structure, which they relaxed again on metals and left as it was elsewhere, so another form may be lower in them. Each value is for the lowest structure found in which the adsorbate stays whole, counted from the clean slab and the free adsorbate, and is negative for binding. A member that reacted in every start, or in effect in its lowest structure, is missing. Reactions weren't searched for and no barrier was calculated, so a member with no remark on a lower product may be only metastable too. Members can also differ in their cell, as each one's coverage shows, and unlike surfaces in their slab's thickness and in how fully they're ended. The methods beyond DFT are single points on r²SCAN+rVV10's structures. The RPA takes the whole slab and PBEsol's orbitals, and rSE adds renormalised single excitations. A CCSD(T)-corrected value is RPA+rSE's on the slab, or failing that r²SCAN+rVV10's, plus CCSD(T)'s difference from it on a capped cluster."], "members": [{"member": "bare monoclinic HfO₂(-111)", "note": "0.8 per nm²; Si bonded to the surface's O at 1.73 Å; the search also met a lower product of a reaction, at -0.92 eV in r²SCAN+rVV10; in r²SCAN+rVV10 its class is unchecked against measurements; in RPA+rSE its class is unchecked against measurements", "RPA+rSE": -0.72, "RPA": -0.53, "r²SCAN+rVV10": -0.8, "rev-vdW-DF2": -0.51, "RPBE-D3": -0.36, "HSE06-D3": -0.94, "ωB97M-V": -0.79}, {"member": "chlorinated monoclinic HfO₂(-111), with 2.3 terminal Cl and 6.9 bridging Cl per nm²", "note": "0.8 per nm²; no bond to the surface; in r²SCAN+rVV10 its class is unchecked against measurements; in RPA+rSE its class is unchecked against measurements", "RPA+rSE": -0.19, "RPA": -0.15, "r²SCAN+rVV10": -0.18, "rev-vdW-DF2": -0.18, "RPBE-D3": -0.2, "HSE06-D3": -0.27, "ωB97M-V": -0.23}, {"member": "fluorinated monoclinic HfO₂(-111), with 18.3 F per nm²", "note": "0.8 per nm²; H partly bonded to the surface's Hf at 2.41 Å; counted from a metastable form of the clean slab; in r²SCAN+rVV10 its class is unchecked against measurements; in RPA+rSE its class is unchecked against measurements", "RPA+rSE": -0.32, "RPA": -0.22, "r²SCAN+rVV10": -0.31, "rev-vdW-DF2": -0.22, "RPBE-D3": -0.15, "HSE06-D3": -0.37, "ωB97M-V": -0.34}, {"member": "hydroxylated monoclinic HfO₂(-111), with 2.3 terminal OH and 2.3 bridging OH per nm²", "note": "0.8 per nm²; Si bonded to the surface's O at 1.71 Å; in r²SCAN+rVV10 its class is unchecked against measurements; in RPA+rSE its class is unchecked against measurements", "RPA+rSE": -0.39, "RPA": -0.24, "r²SCAN+rVV10": -0.57, "rev-vdW-DF2": -0.28, "RPBE-D3": -0.11, "HSE06-D3": -0.71, "ωB97M-V": -0.48}, {"member": "hydroxylated monoclinic HfO₂(-111), with 2.3 terminal OH, 2.3 bridging OH and 2.3 H₂O per nm²", "note": "0.8 per nm²; H partly bonded to the surface's Hf at 2.42 Å; in r²SCAN+rVV10 its class is unchecked against measurements; in RPA+rSE its class is unchecked against measurements", "RPA+rSE": -0.39, "RPA": -0.24, "r²SCAN+rVV10": -0.38, "rev-vdW-DF2": -0.29, "RPBE-D3": -0.31, "HSE06-D3": -0.45, "ωB97M-V": -0.41}], "agreement": {"margin": 0.05, "all methods": {"on_each_member's_sign": {"agree": 5, "disagree": 0}, "on_each_pair's_order": {"agree": 4, "disagree": 2, "too_close_to_tell": 4}}, "RPA against RPA+rSE": {"on_each_member's_sign": {"agree": 5, "disagree": 0}, "on_each_pair's_order": {"agree": 7, "disagree": 0, "too_close_to_tell": 3}, "mean_difference": 0.126, "mean_absolute_difference_as_percent_of_the_mean_size": 31.3, "mean_absolute_difference_in_changes_between_members_as_percent_of_their_mean_size": 31.0}, "r²SCAN+rVV10 against RPA+rSE": {"on_each_member's_sign": {"agree": 5, "disagree": 0}, "on_each_pair's_order": {"agree": 9, "disagree": 0, "too_close_to_tell": 1}, "mean_difference": -0.046, "mean_absolute_difference_as_percent_of_the_mean_size": 14.4, "mean_absolute_difference_in_changes_between_members_as_percent_of_their_mean_size": 41.6}, "rev-vdW-DF2 against RPA+rSE": {"on_each_member's_sign": {"agree": 5, "disagree": 0}, "on_each_pair's_order": {"agree": 8, "disagree": 0, "too_close_to_tell": 2}, "mean_difference": 0.106, "mean_absolute_difference_as_percent_of_the_mean_size": 26.4, "mean_absolute_difference_in_changes_between_members_as_percent_of_their_mean_size": 36.3}, "RPBE-D3 against RPA+rSE": {"on_each_member's_sign": {"agree": 5, "disagree": 0}, "on_each_pair's_order": {"agree": 5, "disagree": 1, "too_close_to_tell": 4}, "mean_difference": 0.176, "mean_absolute_difference_as_percent_of_the_mean_size": 44.8, "mean_absolute_difference_in_changes_between_members_as_percent_of_their_mean_size": 83.2}, "HSE06-D3 against RPA+rSE": {"on_each_member's_sign": {"agree": 5, "disagree": 0}, "on_each_pair's_order": {"agree": 9, "disagree": 0, "too_close_to_tell": 1}, "mean_difference": -0.146, "mean_absolute_difference_as_percent_of_the_mean_size": 36.3, "mean_absolute_difference_in_changes_between_members_as_percent_of_their_mean_size": 61.9}, "ωB97M-V against RPA+rSE": {"on_each_member's_sign": {"agree": 5, "disagree": 0}, "on_each_pair's_order": {"agree": 9, "disagree": 0, "too_close_to_tell": 1}, "mean_difference": -0.048, "mean_absolute_difference_as_percent_of_the_mean_size": 11.9, "mean_absolute_difference_in_changes_between_members_as_percent_of_their_mean_size": 16.8}}}]}